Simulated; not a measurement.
{"series": "Ordered monolayers: R = octadecyl; bare GaN(10-10); 4.06 molecules per nm²", "what_changes": "the head", "about": "These values are gathered from the members' own records, and the series may have further members that aren't given here. A pair of members is compared in the methods that have both. The methods disagree on it if two put it in opposite orders, each by more than any stated margin, and it's otherwise too close to tell if one is within that margin. Signs are counted likewise. A percentage is null where the mean size is within the margin. Agreement between methods doesn't show that they're right.", "quantities": [{"quantity": "the energy of the equation, per molecule, in eV", "members": [{"member": "R–COOH → RCOO* + H*", "rev-vdW-DF2": -4.48, "r²SCAN+rVV10": -4.76, "optB88-vdW": -5.23, "BEEF-vdW": -4.07}, {"member": "R–NH₂ → RNH₂*", "note": "Protons moved as it relaxed. In each cell the molecules have given 1 to the face, where by the equation they give none. The values are of the relaxed structure.", "rev-vdW-DF2": -3.31, "r²SCAN+rVV10": -3.51, "optB88-vdW": -3.99, "BEEF-vdW": -2.69}, {"member": "R–OH → RO* + H*", "rev-vdW-DF2": -3.9, "r²SCAN+rVV10": -4.12, "optB88-vdW": -4.61, "BEEF-vdW": -3.4}, {"member": "R–PO(OH)₂ → RPO₃H* + H*", "note": "Protons moved as it relaxed. In each cell the molecules have given 3 to the face, where by the equation they give 2. The values are of the relaxed structure.", "rev-vdW-DF2": -5.63, "r²SCAN+rVV10": -6.01, "optB88-vdW": -6.43, "BEEF-vdW": -4.94}, {"member": "R–SH → RS* + H*", "rev-vdW-DF2": -4.19, "r²SCAN+rVV10": -4.42, "optB88-vdW": -4.89, "BEEF-vdW": -3.58}, {"member": "R–SO₃H → RSO₃* + H*", "rev-vdW-DF2": -4.89, "r²SCAN+rVV10": -5.25, "optB88-vdW": -5.69, "BEEF-vdW": -4.24}], "agreement": {"margin": 0.1, "r²SCAN+rVV10 against rev-vdW-DF2": {"on_each_member's_sign": {"agree": 6, "disagree": 0}, "on_each_pair's_order": {"agree": 15, "disagree": 0}, "mean_difference": -0.278, "mean_absolute_difference_as_percent_of_the_mean_size": 6.3, "mean_absolute_difference_in_changes_between_members_as_percent_of_their_mean_size": 9.2}, "optB88-vdW against rev-vdW-DF2": {"on_each_member's_sign": {"agree": 6, "disagree": 0}, "on_each_pair's_order": {"agree": 15, "disagree": 0}, "mean_difference": -0.74, "mean_absolute_difference_as_percent_of_the_mean_size": 16.8, "mean_absolute_difference_in_changes_between_members_as_percent_of_their_mean_size": 6.3}, "BEEF-vdW against rev-vdW-DF2": {"on_each_member's_sign": {"agree": 6, "disagree": 0}, "on_each_pair's_order": {"agree": 15, "disagree": 0}, "mean_difference": 0.58, "mean_absolute_difference_as_percent_of_the_mean_size": 13.2, "mean_absolute_difference_in_changes_between_members_as_percent_of_their_mean_size": 12.5}}}, {"quantity": "the change of work function, in eV"}]}